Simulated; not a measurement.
{"material": "P-3m1 Ge₂Sb₂Te₅(0001) on Fm-3m SrO(100)", "family": "junctions of semiconductors and insulators", "design": {"substrate": "SrO", "film": "Ge2Sb2Te5", "fit": 1}, "method": "One abrupt interface between two stoichiometric slabs in vacuum, at 0 K, with the film strained to the substrate. Indices are on the axes of each space group's standard setting. Each crystal was relaxed beforehand in r²SCAN+rVV10 in VASP. The learned potential PET-MAD ranked its faces and endings, and with D3 chose the arrangement, and but for magnetic metals and some other magnets set the film's thinning and inner displacements and each slab's far face, which DFT holds as they are. r²SCAN+rVV10 in our DFT code (PAW, 480 eV, dipole correction) relaxed up to 6 Å on each side of the interface, and the same atoms of each slab alone, for up to three pairs of endings. The values are those of the pair with the highest work of separation less the cost of its two cuts, which is the potential's less what the bare slabs gain in DFT. Band edges are those of the unstrained bulk crystals in HSE06, plus any spin–orbit shift from r²SCAN in VASP, lined up by the atoms' potentials in each slab's middle, and followed to the interface along any field there.", "check_against_measurements": {"summary": "The valence offsets were compared with published measurements on 103 pairs, whatever face was measured, and the conduction offsets on 40, many of them derived from measured gaps. They were 0.91 and 0.93 eV off (root mean square). Half of the valence offsets were within 0.38 eV, but 19 missed by over 1 eV, and the worst by 3.9 eV. Sorted afterwards, those with a face that is said to be made neutral by a partly filled plane, or with a warning of a field, did no better than predicting no change, and those with a gap of over 6 eV were about 1.2 eV off. The work and the dipole are unchecked. About a fifth of the library was added after this comparison: most of its magnets, ordered alloys and semimetals, every crystal of over 24 atoms, and those with Pr, Nd or a noble gas.", "properties": {"valence offset": {"bar": "missed, with a mean error in a change of 0.92 eV, against a bar of 0.35 and 1.76 for predicting no change", "least_change_taken_as_resolved": "0.95 eV"}, "conduction offset": {"bar": "missed, with a mean error in a change of 0.70 eV, against a bar of 0.35 and 1.42 for predicting no change", "least_change_taken_as_resolved": "0.95 eV"}}}, "known_limit": "Our DFT code often warns that a k-mesh, which is shifted off Γ, lacks the crystal's symmetry. For 107 bulk crystals with that warning, the HSE06 gaps were within 0.1 eV of VASP's. Its effect on the slabs is untested.", "warnings": ["Spin–orbit coupling may close or invert Ge₂Sb₂Te₅'s gap, which these edges don't allow for, so they may be out by a few tenths of an eV.", "Ge₂Sb₂Te₅ is a small ordered cell, which stands for a crystal whose mixed atoms are usually disordered. Its gap and band edges may differ from a random one's by a few tenths of an eV.", "Nothing tests how far the two crystals would react in time, or whether this interface could be grown. Other faces, endings or oxygen contents can give very different values."], "substrate": {"formula": "SrO", "space_group": "Fm-3m", "lattice_lengths_A": [5.149, 5.149, 5.149], "face": "(100)", "cells_in_the_ending": 1, "outer_planes_before_relaxing": "SrO, SrO at 2.6 Å", "on_the_relaxed_bare_face": "each element's outermost atom lies at a depth of 0.0 Å for Sr and 0.1 Å for O", "hse06_gap_eV": 4.77, "r2scan_rvv10_gap_without_spin_orbit_coupling_eV": 3.75, "spin_orbit_coupling_included": true, "bare_ionisation_energy_eV": 4.81, "bare_electron_affinity_eV": 0.04}, "film": {"formula": "Ge2Sb2Te5", "space_group": "P-3m1", "lattice_lengths_A": [4.243, 4.243, 17.33], "face": "(0001)", "cells_in_the_ending": 1, "outer_planes_before_relaxing": "Te, Sb at 1.7 Å", "on_the_relaxed_bare_face": "each element's outermost atom lies at a depth of 0.0 Å for Te, 1.7 Å for Sb and 5.3 Å for Ge", "note": "The lattice lengths are the unstrained crystal's, and the bare levels the strained film's.", "hse06_gap_eV": 0.33, "r2scan_rvv10_gap_without_spin_orbit_coupling_eV": 0.37, "spin_orbit_coupling_included": true, "bare_ionisation_energy_eV": 4.7, "bare_electron_affinity_eV": 4.37}, "fit": "5 cells of Ge₂Sb₂Te₅(0001) on 6 of SrO(100), with [1-100] along [011], in 79.5 Å² and 174 atoms; the film is strained by +3.0% and −0.9% in the plane and −0.8% along its normal", "values": {"valence_offset_eV": 0.76, "conduction_offset_eV": -3.69, "work_of_separation_J_per_m2": 0.34, "shortest_distance_across_A": 3.5, "interface_dipole_eV": 0.65, "alignment": "straddling (type I), with the lower conduction edge in Ge₂Sb₂Te₅ and the higher valence edge in Ge₂Sb₂Te₅"}, "standard_errors": {}, "definitions": {"valence_offset_eV": "The film's valence edge less the substrate's.", "conduction_offset_eV": "The film's conduction edge less the substrate's.", "work_of_separation_J_per_m2": "The energy to part the interface into two relaxed slabs, with the film still strained.", "shortest_distance_across_A": "The shortest distance between an atom of the substrate and one of the film.", "interface_dipole_eV": "How far joining raises the film's levels against the substrate's, from where a common vacuum level puts them."}, "search": ["the learned potential PET-MAD, with D3's dispersion, relaxed 32 placings, and has a work of separation of 0.52 J/m² for this one", "SrO ends, before relaxing and in one cell of its face, in SrO, SrO at 2.6 Å", "Ge₂Sb₂Te₅ ends, before relaxing and in one cell of its face, in Te, Sb at 1.7 Å"], "other_endings": [], "bonding": "shortest distance across 3.50 Å (Te–Sr, the film's atom first); contacts within 1.17 times their covalent radii and 0.7 Å of both atoms' shortest: Te–Sr 7.5 per nm² at 3.50–3.83 Å", "structure": {"cell_A": [[-7.282, 0.0, 0.0], [-3.641, -10.922, 0.0], [0.0, 0.0, 64.0]], "symbols": "Sr O Sr O Sr O Sr O Sr O Sr O Sr O Sr O Sr O Sr O Sr O Sr O Sr O Sr O Sr O Sr O Sr O Sr O Sr O Sr O Sr O Sr O Sr O Sr O Sr O Sr O Sr O Sr O Sr O Sr O Sr O Sr O Sr O Sr O Sr O Sr O Sr O Sr O Sr O Sr O Sr O Sr O Te Sb Te Ge Te Ge Te Sb Te Te Sb Te Ge Te Ge Te Sb Te Te Sb Te Ge Te Ge Te Sb Te Te Sb Te Ge Te Ge Te Sb Te Te Sb Te Ge Te Ge Te Sb Te Te Sb Te Ge Te Ge Te Sb Te Te Sb Te Ge Te Ge Te Sb Te Te Sb Te Ge Te Ge Te Sb Te Te Sb Te Ge Te Ge Te Sb Te Te Sb Te Ge Te Ge Te Sb Te", "substrate_atoms": 84, "positions_from_the_learned_potential_A": [[-7.28, -7.28, 6.95], [-5.46, -5.47, 7.02], [-5.46, -5.46, 9.5], [-7.28, -7.28, 9.5], [-7.28, -7.28, 12.08], [-5.46, -5.46, 12.08], [-5.46, -5.46, 14.65], [-7.28, -7.28, 14.65], [-7.28, -7.28, 17.23], [-5.46, -5.46, 17.23], [-5.47, -5.46, 19.82], [-7.28, -7.28, 19.79], [-7.28, -7.29, 22.41], [-5.46, -5.47, 22.26], [-7.28, -3.64, 6.95], [-5.46, -1.82, 7.02], [-5.46, -1.82, 9.5], [-7.28, -3.64, 9.5], [-7.28, -3.64, 12.08], [-5.46, -1.82, 12.08], [-5.46, -1.82, 14.65], [-7.28, -3.64, 14.65], [-7.28, -3.64, 17.23], [-5.46, -1.82, 17.23], [-5.47, -1.82, 19.82], [-7.28, -3.64, 19.79], [-7.27, -3.65, 22.45], [-5.46, -1.82, 22.26], [-3.64, -7.28, 6.95], [-9.1, -5.47, 7.02], [-1.82, -5.46, 9.5], [-3.64, -7.28, 9.5], [-3.64, -7.28, 12.08], [-1.82, -5.46, 12.08], [-1.82, -5.46, 14.65], [-3.64, -7.28, 14.65], [-3.64, -7.28, 17.23], [-9.1, -5.46, 17.23], [-9.1, -5.46, 19.82], [-3.64, -7.28, 19.79], [-3.64, -7.27, 22.41], [-1.82, -5.45, 22.25], [-3.64, -3.64, 6.95], [-1.82, -1.82, 7.02], [-1.82, -1.82, 9.5], [-3.64, -3.64, 9.5], [-3.64, -3.64, 12.08], [-1.82, -1.82, 12.08], [-1.82, -1.82, 14.65], [-3.64, -3.64, 14.65], [-3.64, -3.64, 17.23], [-1.82, -1.82, 17.23], [-1.81, -1.82, 19.82], [-3.64, -3.64, 19.78], [-3.63, -3.63, 22.39], [-1.82, -1.82, 22.25], [-7.28, -10.92, 6.95], [-5.46, -9.11, 7.02], [-5.46, -9.1, 9.5], [-7.28, -10.92, 9.5], [-3.64, 0.0, 12.08], [-5.46, -9.1, 12.08], [-5.46, -9.1, 14.65], [-3.64, 0.0, 14.65], [-3.64, 0.0, 17.23], [-5.46, -9.1, 17.23], [-5.46, -9.1, 19.82], [-3.64, -0.0, 19.78], [-7.27, -10.92, 22.39], [-5.46, -9.11, 22.25], [-3.64, -10.92, 6.95], [-9.1, -9.11, 7.02], [-9.1, -9.1, 9.5], [-3.64, -10.92, 9.5], [0.0, 0.0, 12.08], [-9.1, -9.1, 12.08], [-9.1, -9.1, 14.65], [0.0, 0.0, 14.65], [0.0, 0.0, 17.23], [-9.1, -9.1, 17.23], [-9.11, -9.1, 19.82], [-10.92, -10.92, 19.79], [-10.91, -10.92, 22.46], [-9.1, -9.1, 22.25], [-6.26, -4.02, 57.05], [-5.09, -1.84, 55.37], [-7.55, -1.84, 53.38], [-6.38, -4.03, 51.73], [-5.17, -1.84, 50.03], [-7.6, -1.84, 48.32], [-6.39, -4.03, 46.67], [-5.19, -1.84, 44.66], [-7.64, -1.84, 42.97], [-6.33, -4.03, 39.88], [-5.14, -1.84, 38.2], [-7.58, -1.84, 36.19], [-6.38, -4.03, 34.54], [-5.17, -1.84, 32.84], [-7.6, -1.84, 31.13], [-6.43, -4.03, 29.47], [-5.29, -1.84, 27.48], [-7.69, -1.84, 25.77], [-2.62, -6.21, 57.05], [-1.45, -4.02, 55.37], [-3.91, -4.03, 53.38], [-2.74, -6.21, 51.73], [-1.52, -4.03, 50.03], [-3.96, -4.02, 48.32], [-2.75, -6.21, 46.67], [-1.55, -4.02, 44.66], [-4.0, -4.03, 42.97], [-2.69, -6.21, 39.88], [-1.5, -4.03, 38.2], [-3.94, -4.03, 36.19], [-2.74, -6.21, 34.54], [-1.52, -4.03, 32.84], [-3.96, -4.02, 31.13], [-2.78, -6.19, 29.46], [-1.63, -4.0, 27.51], [-4.08, -4.03, 25.84], [-9.9, -10.58, 57.05], [-8.73, -8.39, 55.37], [-3.91, -8.39, 53.38], [-10.02, -10.58, 51.73], [-8.81, -8.4, 50.03], [-3.96, -8.39, 48.32], [-10.03, -10.58, 46.67], [-8.83, -8.39, 44.66], [-4.0, -8.4, 42.97], [-9.97, -10.58, 39.88], [-8.78, -8.4, 38.2], [-3.94, -8.4, 36.19], [-10.02, -10.58, 34.54], [-8.81, -8.4, 32.84], [-3.96, -8.39, 31.13], [-10.07, -10.57, 29.47], [-8.92, -8.37, 27.5], [-4.07, -8.39, 25.8], [-6.26, -8.39, 57.05], [-5.09, -6.21, 55.37], [-7.55, -6.21, 53.38], [-6.38, -8.39, 51.73], [-5.17, -6.21, 50.03], [-7.6, -6.21, 48.32], [-6.39, -8.4, 46.67], [-5.19, -6.21, 44.66], [-7.64, -6.21, 42.97], [-6.33, -8.4, 39.88], [-5.14, -6.21, 38.2], [-7.58, -6.21, 36.19], [-6.38, -8.39, 34.54], [-5.17, -6.21, 32.84], [-7.6, -6.21, 31.13], [-6.42, -8.41, 29.46], [-5.28, -6.24, 27.49], [-7.7, -6.21, 25.81], [-2.62, -1.84, 57.05], [-5.09, -10.58, 55.37], [-7.55, -10.58, 53.38], [-2.74, -1.84, 51.73], [-5.17, -10.58, 50.03], [-7.6, -10.58, 48.32], [-2.75, -1.84, 46.67], [-5.19, -10.58, 44.66], [-7.64, -10.58, 42.97], [-2.69, -1.84, 39.88], [-5.14, -10.58, 38.2], [-7.58, -10.58, 36.19], [-2.74, -1.84, 34.54], [-5.17, -10.58, 32.84], [-7.6, -10.58, 31.13], [-2.78, -1.84, 29.45], [-5.27, -10.59, 27.5], [-7.73, -10.58, 25.84]], "relaxed_positions_A": [[-7.28, -7.28, 6.95], [-5.46, -5.47, 7.02], [-5.46, -5.46, 9.5], [-7.28, -7.28, 9.5], [-7.28, -7.28, 12.08], [-5.46, -5.46, 12.08], [-5.46, -5.46, 14.65], [-7.28, -7.28, 14.65], [-7.28, -7.28, 17.23], [-5.46, -5.46, 17.23], [-5.46, -5.46, 19.8], [-7.28, -7.28, 19.82], [-7.27, -7.29, 22.36], [-5.46, -5.46, 22.28], [-7.28, -3.64, 6.95], [-5.46, -1.82, 7.02], [-5.46, -1.82, 9.5], [-7.28, -3.64, 9.5], [-7.28, -3.64, 12.08], [-5.46, -1.82, 12.08], [-5.46, -1.82, 14.65], [-7.28, -3.64, 14.65], [-7.28, -3.64, 17.23], [-5.46, -1.82, 17.23], [-5.46, -1.82, 19.8], [-7.28, -3.64, 19.83], [-7.27, -3.65, 22.38], [-5.46, -1.82, 22.28], [-3.64, -7.28, 6.95], [-9.1, -5.47, 7.02], [-1.82, -5.46, 9.5], [-3.64, -7.28, 9.5], [-3.64, -7.28, 12.08], [-1.82, -5.46, 12.08], [-1.82, -5.46, 14.65], [-3.64, -7.28, 14.65], [-3.64, -7.28, 17.23], [-9.1, -5.46, 17.23], [-9.09, -5.46, 19.8], [-3.64, -7.28, 19.82], [-3.63, -7.27, 22.36], [-1.81, -5.46, 22.28], [-3.64, -3.64, 6.95], [-1.82, -1.82, 7.02], [-1.82, -1.82, 9.5], [-3.64, -3.64, 9.5], [-3.64, -3.64, 12.08], [-1.82, -1.82, 12.08], [-1.82, -1.82, 14.65], [-3.64, -3.64, 14.65], [-3.64, -3.64, 17.23], [-1.82, -1.82, 17.23], [-1.81, -1.82, 19.8], [-3.64, -3.64, 19.82], [-3.63, -3.63, 22.34], [-1.81, -1.82, 22.28], [-7.28, -10.92, 6.95], [-5.46, -9.11, 7.02], [-5.46, -9.1, 9.5], [-7.28, -10.92, 9.5], [-3.64, 0.0, 12.08], [-5.46, -9.1, 12.08], [-5.46, -9.1, 14.65], [-3.64, 0.0, 14.65], [-3.64, 0.0, 17.23], [-5.46, -9.1, 17.23], [-5.45, -9.1, 19.8], [-3.64, -0.0, 19.82], [-7.27, -10.93, 22.34], [-5.46, -9.1, 22.28], [-3.64, -10.92, 6.95], [-9.1, -9.11, 7.02], [-9.1, -9.1, 9.5], [-3.64, -10.92, 9.5], [0.0, 0.0, 12.08], [-9.1, -9.1, 12.08], [-9.1, -9.1, 14.65], [0.0, 0.0, 14.65], [0.0, 0.0, 17.23], [-9.1, -9.1, 17.23], [-9.1, -9.1, 19.8], [-10.92, -10.92, 19.83], [-10.91, -10.92, 22.38], [-9.1, -9.1, 22.28], [-6.26, -4.03, 57.02], [-5.09, -1.84, 55.34], [-7.55, -1.84, 53.34], [-6.38, -4.03, 51.7], [-5.16, -1.84, 49.99], [-7.6, -1.84, 48.29], [-6.39, -4.03, 46.64], [-5.19, -1.84, 44.62], [-7.64, -1.84, 42.94], [-6.33, -4.03, 39.85], [-5.14, -1.84, 38.17], [-7.58, -1.84, 36.16], [-6.38, -4.03, 34.51], [-5.16, -1.84, 32.81], [-7.6, -1.84, 31.1], [-6.43, -4.03, 29.45], [-5.32, -1.84, 27.44], [-7.73, -1.84, 25.71], [-2.62, -6.21, 57.02], [-1.45, -4.03, 55.34], [-3.91, -4.03, 53.34], [-2.74, -6.21, 51.7], [-1.52, -4.03, 49.99], [-3.96, -4.03, 48.29], [-2.75, -6.21, 46.64], [-1.55, -4.02, 44.62], [-3.99, -4.03, 42.94], [-2.69, -6.21, 39.85], [-1.5, -4.03, 38.17], [-3.94, -4.03, 36.16], [-2.74, -6.21, 34.51], [-1.52, -4.03, 32.81], [-3.96, -4.03, 31.1], [-2.79, -6.19, 29.43], [-1.66, -4.0, 27.45], [-4.12, -4.03, 25.79], [-9.9, -10.58, 57.02], [-8.73, -8.39, 55.34], [-3.91, -8.39, 53.34], [-10.02, -10.58, 51.7], [-8.81, -8.4, 49.99], [-3.96, -8.39, 48.29], [-10.03, -10.58, 46.64], [-8.83, -8.39, 44.62], [-3.99, -8.4, 42.94], [-9.97, -10.58, 39.85], [-8.78, -8.4, 38.17], [-3.94, -8.4, 36.16], [-10.02, -10.58, 34.51], [-8.81, -8.4, 32.81], [-3.96, -8.39, 31.1], [-10.07, -10.57, 29.44], [-8.95, -8.36, 27.43], [-4.1, -8.41, 25.74], [-6.26, -8.39, 57.02], [-5.09, -6.21, 55.34], [-7.55, -6.21, 53.34], [-6.38, -8.4, 51.7], [-5.16, -6.21, 49.99], [-7.6, -6.21, 48.29], [-6.39, -8.4, 46.64], [-5.19, -6.21, 44.62], [-7.64, -6.21, 42.94], [-6.33, -8.4, 39.85], [-5.14, -6.21, 38.17], [-7.58, -6.21, 36.16], [-6.38, -8.4, 34.51], [-5.16, -6.21, 32.81], [-7.6, -6.21, 31.1], [-6.43, -8.41, 29.43], [-5.3, -6.24, 27.44], [-7.74, -6.19, 25.74], [-2.62, -1.84, 57.02], [-5.09, -10.58, 55.34], [-7.55, -10.58, 53.34], [-2.74, -1.84, 51.7], [-5.16, -10.58, 49.99], [-7.6, -10.58, 48.29], [-2.75, -1.84, 46.64], [-5.19, -10.58, 44.62], [-7.64, -10.58, 42.94], [-2.69, -1.84, 39.85], [-5.14, -10.58, 38.17], [-7.58, -10.58, 36.16], [-2.74, -1.84, 34.51], [-5.16, -10.58, 32.81], [-7.6, -10.58, 31.1], [-2.78, -1.84, 29.43], [-5.3, -10.6, 27.45], [-7.76, -10.57, 25.79]], "largest_force_eV_per_A": 0.021}, "run_times": ["structure search with the learned potential PET-MAD and D3 (174 atoms): 221 s on 16 vCPUs (AMD EPYC).", "r²SCAN+rVV10 potentials and edges of a bulk crystal in our DFT code, 2 runs (2 to 9 atoms): 6 to 9 s each on 16 vCPUs (AMD EPYC, Intel Xeon).", "HSE06 band edges of a bulk crystal in our DFT code, 2 runs (2 to 9 atoms): 6 to 17 s each on 16 vCPUs (AMD EPYC, Intel Xeon).", "r²SCAN+rVV10 relaxation of a slab in our DFT code, 3 runs (84 to 174 atoms): 56 to 2,141 s each on 16 vCPUs (AMD EPYC, Intel Xeon).", "r²SCAN+rVV10 single point of a slab in our DFT code, 3 runs (84 to 174 atoms): 27 to 483 s each on 16 vCPUs (AMD EPYC, Intel Xeon)."]}